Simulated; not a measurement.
{"formula": "FrI2F", "space_group": "P4/mmm", "property": "Bader charges", "method": {"name": "r²SCAN+rVV10, with Bader's analysis of the density", "program": "our DFT code", "known_error": "In our tests on over 100 crystals, our DFT code's and VASP's mean charges of an element differed by 0.01 e in the median, and by about 0.3 e at most, in perchlorates, where our DFT code's match a calculation with all the electrons."}, "notes": ["A Bader charge is not an oxidation state: in a salt it's usually smaller, and in an alloy it also counts how the atoms share the space.", "Our own script averages the atoms' charges, and gives any maximum of the density on a bond between two like atoms of a non-metal or metalloid to those atoms.", "The values leave out spin–orbit coupling.", "The remaining notes are on the crystal's structure and ground state.", "Nearly all the compounds of Fr from which the hull is built are copies of like elements' compounds, so a missing competing phase is likelier than usual.", "The gap of a halide in r²SCAN+rVV10 is typically 25 to 35% too narrow, by our tests.", "With spin–orbit coupling a gap in r²SCAN+rVV10 is usually too narrow, so it needn't be nearer the real one than the gap without."], "structure": {"cell": {"a": 4.408, "c": 7.94}, "sites": [["Fr", "1a", 0, 0, 0], ["I", "2h", 0.5, 0.5, 0.3273], ["F", "1c", 0.5, 0.5, 0]], "relaxed_in": "r²SCAN+rVV10", "starting_structure": "a guess, made by putting other elements into another crystal's structure, with its cell estimated from like compounds, by learned potentials and a fit to DFT's volumes"}, "values": {"mean_charges_e": {"Fr": 0.88, "I": -0.04, "F": -0.81}, "mean_basin_volumes_Å3": {"Fr": 40.6, "I": 46.4, "F": 15.1}}, "ground_state": {"method": "r²SCAN+rVV10", "program": "our DFT code", "energy_above_hull_meV_per_atom": 22, "magnetic_order": "none"}, "notes_on_the_results": {"notes": ["The basins leave out 4% of the cell, where the density is under 0.001 electrons per bohr³."]}, "run_times": {"this_property": ["Our DFT code, r²SCAN+rVV10 single point with Bader charges (4 atoms, 294 k-points): 23 s on 4 vCPUs (Intel Xeon)."]}}